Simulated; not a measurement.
{"capacitor": "A film of wurtzite Al₀.₆₇Sc₀.₃₃N (0001), 8 cation planes thick, at the polar bulk's lattice, between Ir(111) electrodes, polarised upwards, with one N vacancy in the outermost layer at the top face", "model": "It's a periodic stack at 0 K, which starts as one domain with abrupt, coherent interfaces, though the search may move their outermost anions. One slab of the electrode joins the film's top to the next image's bottom, which shorts the capacitor. The cell's area is 55.3 Å², each plane has 6 of the film's cations, and the electrodes are strained onto it. The alloy is one ordered arrangement, with the same composition in every layer, and its rarer cations in zigzag chains of neighbours across the film, so its gap can differ from a random alloy's. Unless a change is named, the film starts stoichiometric, in whole bilayers. Polarisation is counted from the flat, layered form's, so it points to the metal-polar face.", "method": "Plane-wave PAW DFT in VASP 6.6.1 at 520 eV, with 3 irreducible k-points, Gaussian smearing of 0.15 eV and no spin. For each face the learned potential PET-MAD proposed structures, from a basin-hopping search of the registry and the outermost atoms' places, at one orientation of the electrode. Where it found several low ones, they were ranked by three DFT steps each, in a film of 6 cation planes whose middle was held as in the bulk. The whole stack's atoms and its third cell vector were then relaxed in r²SCAN+rVV10, with PET-MAD proposing the steps. Every other method is a single point on that structure. In that relaxed stack PET-MAD tried 6 anions to take. After three DFT steps its best starts had 0.21 eV, 0.00 eV and 0.22 eV (from the unrelaxed site) over the one that was relaxed in r²SCAN+rVV10, as a neutral cell. The defect repeats every 55 Å² (1.8×10¹⁴ cm⁻²), with its nearest image 5.6 Å away. A defect can trade electrons with the electrodes, and a charged one is then a sheet of charge, which can cost more than a dilute one would. The N goes to N₂ at 0 K, with no zero-point energy or correction of the molecule's binding. Where atoms took each other's sites, the defect is given where it ended. The emptied site is carried with the cation planes beside it. The bands' shifts are those of the electrostatic potential at the cations. A barrier is the distance from the Fermi level to the film's band edge, extrapolated to its outermost cations along the straight line of the electrostatic potential at its middle's atoms, whose slope is the field. In a polar (001) fluorite that line is fitted with a tail from each face, which falls to 31% a plane, so its field is the one that the middle would have without the faces' distortions. r²SCAN+rVV10's edges are those of a crystal that repeats the film's middle, on a Γ-centred mesh and without spin–orbit coupling. A layer's offset is null where it lacks a fifth or more of the bulk's anions.", "known_errors": "These energies have no measured values to be checked against. Faces of nearly the same energy can have very different barriers, and the search can miss a lower one. Between HfO₂, Hf₀.₅Zr₀.₅O₂ and ZrO₂ on one electrode, beyond the usual shift between those films, 30% of the barriers differed by over 0.25 eV (14% of their mean), and the worst by 2.5 eV, which can reverse the change on switching. So such a difference may come from the face that was found, and not from the film or electrode.", "numerical_checks": "The relaxation took 5 DFT points, and left a largest force of 0.020 eV/Å. A single point with spin ended with no moment over 0.05 µB.", "the_film's_bulk": {"lattice": "stress-free", "atoms_in_its_cell": 12, "that_cell's_r²SCAN+rVV10_edges_A": [5.636, 5.657, 4.96], "angles_deg": [90.0, 90.0, 119.9], "gaps_eV": {"r²SCAN+rVV10": 3.28, "PBEsol": 2.8, "LDA": 2.75, "RPBE": 2.94, "TASK": 3.93, "HSE06": 4.2}, "the_polar_phase's_r²SCAN+rVV10_polarisation_across_the_film_uC_per_cm2": 106.3, "its_PBEsol_optical_permittivity": 5.7}, "the_electrodes": {"crystal": "fcc Ir", "face": "Ir(111)", "r²SCAN+rVV10_bulk_a_b_c_A": [3.847, 3.847, 3.847], "principal_strains_to_fit_the_film_percent": [4.1, 3.6], "atomic_planes": 5, "atoms_in_its_first_plane": {"Ir": 8}}, "energy_to_make_it_eV": {"r²SCAN+rVV10": 2.38, "PBEsol": 2.03, "LDA": 2.34, "RPBE": 1.62, "the_methods_agree_in_sign": "yes", "PBEsol_on_a_finer_k-mesh": 2.0}, "without_the_defect": {"outcome": "It stays polar, with 101% of the bulk's polarisation across its middle.", "r²SCAN+rVV10_barriers_at_the_bottom_and_top_eV": {"for_electrons": [1.74, 1.99], "for_holes": [1.58, 1.32]}, "r²SCAN+rVV10_upward_field_MV_per_cm": 1.5}, "r²SCAN+rVV10_surroundings": {"the_emptied_site": {"height_above_the_bottom_cation_plane_A": 16.81, "its_nearest_atoms_before_A": "Al 1.87; Al 1.88; Al 1.89; Sc 2.11; N 2.99", "and_after_A": "Sc 2.37; Al 2.54; Al 2.59; Al 2.68"}, "electrons_that_the_electrode's_own_atoms_gain_at_the_bottom_and_top_by_Bader": [0.06, 1.41], "cation_planes_from_the_bottom": {"height_A": [0.0, 2.5, 4.98, 7.45, 9.91, 12.37, 14.8, 17.64], "cations'_offset_above_their_layer's_anions_A": [0.45, 0.49, 0.48, 0.48, 0.47, 0.48, 0.46, 0.78], "that_offset_in_the_bulk_A": [0.5, 0.5, 0.5, 0.5, 0.5, 0.5, 0.5, 0.5], "states_at_the_Fermi_level_per_eV_and_cation": [0.039, 0.0031, 0.00061, 9.5e-05, 0.00017, 0.00049, 0.0098, 0.041], "cations'_mean_Bader_charge_e": [2.22, 2.23, 2.23, 2.23, 2.23, 2.22, 2.22, 2.11], "that_offset_without_the_defect_A": [0.47, 0.52, 0.51, 0.51, 0.51, 0.51, 0.52, 0.54], "the_defect's_shift_of_the_bands_against_the_Fermi_level_eV": [-0.06, -0.17, -0.29, -0.42, -0.51, -0.55, -0.43, -0.43]}}, "r²SCAN+rVV10_structure": {"formula": "Sc16N47Al32Ir40", "cell_A": [[5.636, 0.0, 0.0], [0.0, 9.81, 0.0], [3.034, -3.581, 31.153]], "only_these_atoms_are_printed": "those within 4.5 Å of the defect", "the_emptied_site_x_y_z_A": [0.14, 6.65, 16.81], "atoms_x_y_z_A": "Al 0.03 6.50 14.23; N 4.62 7.99 14.28; N 1.86 6.64 14.30; N 4.89 4.85 14.40; N 2.05 9.77 14.47; Sc 5.61 9.75 14.87; Sc 2.82 4.87 14.91; Al 0.07 3.18 14.92; Al 2.86 8.11 14.96; N 0.16 3.07 16.79; N 2.95 8.04 16.81; N 5.49 9.78 16.94; N 2.78 4.84 17.02; Sc 1.90 0.01 17.47; Al 1.93 3.16 17.55; Sc 4.82 4.65 17.64; Al 2.61 6.53 17.84; Al 4.45 8.54 17.87; Ir 4.42 6.92 19.79; Ir 1.51 7.01 19.94; Ir 0.25 9.49 19.95; Ir 0.25 4.55 19.99"}, "notes_on_the_results": {"doubts": ["At one face or both, the electrode's atoms moved by a median of up to 0.4 Å against the film, so the energy includes its sliding or rearranging."]}, "run_times": ["r²SCAN+rVV10 relaxation of the film's bulk crystal in VASP (12 atoms): 1,844 s on 32 vCPUs (AMD EPYC).", "r²SCAN+rVV10, PBEsol, LDA, RPBE, TASK band edges of the film's bulk crystal in VASP (12 atoms): 82 s on 32 vCPUs (Intel Xeon).", "HSE06 band edges of the film's bulk crystal in VASP (12 atoms): 927 s on 32 vCPUs (AMD EPYC).", "r²SCAN+rVV10 Berry phases and PBEsol optical permittivity of the film's bulk crystal in VASP (12 atoms): 672 s on 32 vCPUs (AMD EPYC).", "r²SCAN+rVV10 relaxation of an electrode's bulk crystal in VASP (4 atoms): 359 s on 16 vCPUs (AMD EPYC).", "r²SCAN+rVV10 relaxation and single points of a molecule in VASP (2 atoms): 178 s on 16 vCPUs (AMD EPYC).", "search for an interface's structure with the learned potential PET-MAD, 2 runs (88 atoms): 333 to 373 s each on 32 vCPUs (AMD EPYC, Intel Xeon).", "first relaxation of a capacitor with the learned potential PET-MAD, 7 runs (112 to 136 atoms): 15 to 21 s each on 8 vCPUs (AMD EPYC, Intel Xeon).", "r²SCAN+rVV10 relaxation of a capacitor in VASP, with steps from PET-MAD, 11 runs (112 to 136 atoms): 1,382 to 2,958 s each on 32 vCPUs (AMD EPYC, Intel Xeon).", "search for a defect's site with the learned potential PET-MAD (136 atoms): 80 s on 32 vCPUs (Intel Xeon).", "r²SCAN+rVV10 single point of a capacitor in VASP, with Bader charges by critic2, 2 runs (135 to 136 atoms): 928 to 1,012 s each on 32 vCPUs (AMD EPYC).", "PBEsol, LDA, RPBE single points of a capacitor in VASP, 2 runs (135 to 136 atoms): 1,057 to 1,292 s each on 32 vCPUs (AMD EPYC).", "PBEsol single point of a capacitor in VASP, 2 runs (135 to 136 atoms): 1,025 to 1,263 s each on 32 vCPUs (AMD EPYC, Intel Xeon).", "r²SCAN+rVV10 single point of a capacitor with spin in VASP, 2 runs (135 to 136 atoms): 1,452 to 1,850 s each on 32 vCPUs (Intel Xeon).", "TASK single point of a capacitor in VASP (136 atoms): 860 s on 32 vCPUs (Intel Xeon).", "r²SCAN+rVV10 band edges and Berry phase of a crystal that repeats the film's middle in VASP (12 atoms): 111 s on 32 vCPUs (Intel Xeon)."]}